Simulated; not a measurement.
{"property": "segregation of a dopant, solute or vacancy to a planar fault", "host": "GaSb", "host_structure": "zinc-blende", "fault": "intrinsic stacking fault on (1 1 1)", "guest": "Al on a site of Ga, neutral", "series": ["Guests on sites of Ga at the intrinsic stacking fault on (1 1 1) in zinc-blende GaSb"], "definition": "A segregation energy is that of the cell with the guest at a site, less that with it at the reference, 13.7 Å from the fault's middle. A negative one means that the fault binds the guest. The record is for this charge alone, which needn't be the stable one.", "method": "r²SCAN, with plane waves and PAW, in a fixed periodic cell of 192 sites, in which the faults lie 28 Å apart and the guest 15.0 Å from its images. The learned potential PET-MAD, which knows no charge, relaxed 20 starts, with the guest or its neighbours pushed off each site. r²SCAN relaxed every atom, from each ideal site, shaken and without symmetry. The plane waves faded out smoothly about a cutoff of 360 eV, with Gaussian smearing of 0.01 eV, and energies are taken to zero width. The k-mesh was 2×2×1, shifted off Γ. The DFT code's search for lower electronic states ran on each final structure, and included magnetic ones. HSE06 and PBEsol repeated the main sites as single points on r²SCAN's structures, at 300 and 300 eV. The structures were scaled by 0.997 for PBEsol, which brings the pure host to that functional's own volume. There is no spin–orbit coupling, and no vibration or temperature. Neighbours are listed out to 3.24 Å, or to 1.22 times the nearest one's distance if that is more.", "known_errors": "No segregation energy has been checked against a measurement. Wider or longer cells moved ten guests' energies by 0.003 eV (3%) on average, and at most by 0.019. A search with about three times the starts, and harder shakes, changed one of 32 cases drawn at random by over 0.01 eV: an interstitial H, by 0.08. None of those guests had a lone pair.", "segregation_energy_on_the_site_nearest_the_fault's_middle_eV": {"r2SCAN": -0.013, "HSE06": -0.011, "PBEsol": -0.016}, "agreement": "The methods agree on the sign. They span 0.005, or 38% of their mean size.", "sites": [{"height_ang": 0.45, "segregation_energy_eV": {"r2SCAN": -0.013, "HSE06": -0.011, "PBEsol": -0.016}, "r2SCAN": {"without_the_guest": {"stacking": "hexagonal", "neighbours_ang": "3 Sb at 2.658, 1 Sb at 2.669", "bader_charge_e": 0.38}, "neighbours_ang": "3 Sb at 2.671, 1 Sb at 2.682", "move_off_the_site_ang": 0.0, "bader_charge_e": 1.82, "gap_on_a_mesh_that_misses_the_band_edges_eV": 1.06}}, {"height_ang": -3.12, "segregation_energy_eV": {"r2SCAN": -0.007, "HSE06": -0.005, "PBEsol": -0.007}, "r2SCAN": {"without_the_guest": {"stacking": "hexagonal", "neighbours_ang": "3 Sb at 2.656, 1 Sb at 2.670", "bader_charge_e": 0.38}, "neighbours_ang": "3 Sb at 2.669, 1 Sb at 2.681", "move_off_the_site_ang": 0.0, "bader_charge_e": 1.82, "gap_on_a_mesh_that_misses_the_band_edges_eV": 1.06}}, {"height_ang": 4.0, "segregation_energy_eV": {"r2SCAN": -0.007}, "r2SCAN": {"without_the_guest": {"stacking": "cubic", "neighbours_ang": "4 Sb at 2.656", "bader_charge_e": 0.38}, "neighbours_ang": "4 Sb at 2.669", "move_off_the_site_ang": 0.0, "bader_charge_e": 1.83, "gap_on_a_mesh_that_misses_the_band_edges_eV": 1.06}}, {"height_ang": 11.08, "segregation_energy_eV": {"r2SCAN": 0.0}, "r2SCAN": {"without_the_guest": {"stacking": "cubic", "neighbours_ang": "4 Sb at 2.655", "bader_charge_e": 0.38}, "neighbours_ang": "4 Sb at 2.668", "move_off_the_site_ang": 0.0, "bader_charge_e": 1.82, "gap_on_a_mesh_that_misses_the_band_edges_eV": 1.06}}, {"height_ang": -13.74, "role": "the reference", "stands_at_eV": 0.0, "r2SCAN": {"without_the_guest": {"stacking": "cubic", "neighbours_ang": "4 Sb at 2.655", "bader_charge_e": 0.38}, "neighbours_ang": "4 Sb at 2.668", "move_off_the_site_ang": 0.0, "bader_charge_e": 1.82, "gap_on_a_mesh_that_misses_the_band_edges_eV": 1.06}}], "change_in_the_fault's_energy_for_each_percent_of_those_sites_mJ_per_m2": {"about": "It's an estimate for dilute guests spread at random, with no segregation. One part sums the energies on the 3 atomic planes of Ga nearest the fault, and is uncertain by about 0.1, from the reference alone. The other is from the clean fault's energies in the DFT code under biaxial strains of ±2%, as each per cent changes the lattice by +0.008%, taken as alike along all axes.", "r2SCAN": -0.2, "its_parts": {"from_the_sites": -0.3, "from_the_lattice": 0.0}}, "relaxation_volume_at_the_reference_from_the_cell's_pressure_r2SCAN_ang3": 1.4, "clean_fault_r2SCAN": {"energy_mJ_per_m2": 48.8, "expansion_along_the_normal_ang": 0.031, "volume_for_each_site_ang3": 28.86}, "perfect_crystal_r2SCAN": {"space_group": "F-43m (216)", "unstrained_cell_to_which_the_indices_refer": {"a_ang": 6.132, "b_ang": 6.132, "c_ang": 6.132, "alpha": 90.0, "beta": 90.0, "gamma": 90.0}, "bulk_modulus_at_fixed_shape_and_sites_GPa": 54, "unstrained_gap_eV": 0.42}, "structures_r2SCAN": {"about": "The atoms are those nearest the guest, in Å from it, with z along the fault's normal.", "cell_ang": [[13.009, -7.511, 0.0], [0.0, 15.021, 0.0], [0.0, 0.0, 28.356]], "at_a_height_of_0.45_ang": ["Al 0.000 0.000 0.000", "Sb -2.178 -1.258 -0.895", "Sb 0.001 2.517 -0.894", "Sb 2.180 -1.258 -0.895", "Sb 0.002 0.002 2.682", "Ga 2.170 3.761 0.003", "Ga 4.342 -0.002 0.003", "Ga -2.172 -3.760 0.003", "Ga 2.172 -3.760 0.003", "Ga -4.342 -0.002 0.003", "Ga -2.170 3.761 0.003", "Ga -2.166 -1.251 3.566", "Ga -2.170 -1.253 -3.563", "Ga 0.001 2.508 -3.563", "Ga 2.173 -1.253 -3.563", "Ga 0.003 2.507 3.566", "Ga 2.172 -1.251 3.566", "Sb 0.001 0.000 -4.447"], "at_the_reference": ["Al 0.000 0.000 0.000", "Sb 2.178 1.258 -0.888", "Sb -0.001 0.000 2.668", "Sb -0.001 -2.516 -0.888", "Sb -2.179 1.257 -0.889", "Ga 2.172 1.254 -3.543", "Ga 4.341 0.002 0.000", "Ga 2.169 -1.252 3.546", "Ga 0.000 -2.508 -3.543", "Ga 2.169 -3.760 0.000", "Ga 0.000 2.506 3.545", "Ga -2.172 1.254 -3.543", "Ga 2.171 3.760 0.000", "Ga -2.170 -1.253 3.545", "Ga -2.171 -3.760 0.000", "Ga -4.342 0.002 0.000", "Ga -2.172 3.759 -0.001"]}, "run_times": ["r²SCAN relaxation of the perfect crystal, in the DFT code (2 atoms): 9 s on 8 vCPUs (AMD EPYC).", "r²SCAN relaxation of a fault, with single points of it and of the perfect crystal, in the DFT code (16 atoms): 70 s on 16 vCPUs (AMD EPYC).", "a search of a guest's sites and forms on the learned potential PET-MAD (192 atoms): 192 s on 16 vCPUs (AMD EPYC).", "r²SCAN runs of the wide cell without a guest, in the DFT code, 2 runs (192 atoms): 33 to 234 s each on 16 vCPUs (AMD EPYC).", "r²SCAN relaxation and single point of a guest at one site, in the DFT code, 5 runs (192 atoms): 513 to 1,523 s each on 16 vCPUs (AMD EPYC, Intel Xeon).", "HSE06 single points on r²SCAN's structures, in the DFT code (192 atoms): 74 s on one H100.", "PBEsol search for the perfect crystal's volume, in the DFT code (2 atoms): 5 s on 8 vCPUs (AMD EPYC).", "PBEsol single points on r²SCAN's structures, in the DFT code, 3 runs (192 atoms): 475 to 612 s each on 16 vCPUs (AMD EPYC 9755, Intel Xeon 6975P-C)."]}